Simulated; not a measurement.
{"property": "binding of a point defect to a dislocation", "host": "Ta", "host_structure": "bcc", "dislocation": "1/2⟨111⟩ 71° mixed dislocation", "burgers_vector": "1/2⟨111⟩, 2.84 Å long", "line": "⟨111⟩", "glide_plane": "{110}", "defect": "Pd in place of Ta", "series": ["Substitutes for Ta, and its vacancy, at the 1/2⟨111⟩ 71° mixed dislocation in Ta, by defect", "Pd in place of Ta at the dislocations of Ta, by dislocation", "Substitutional Pd at the 1/2⟨111⟩ 71° mixed dislocation in bcc elements, by host"], "definition": "The defect's energy in the perfect crystal less that at its best place found at the core, each over the same cell without it, so that a positive value means attraction. The defect is defined by the atoms added and removed, and may take any shape.", "cell": "A periodic cell of 414 atoms, 8.5 Å long along the line, has two straight dislocations of opposite sign. Each lies 19 Å from the nearest other, and the cell was strained to cancel its mean normal stresses across the line, which leaves shear stresses of up to 0.2 GPa. One dislocation takes the defect.", "method": "Plane-wave PAW DFT in our DFT code, at 0 K, with no vibrations or spin–orbit coupling. Every run has a cutoff of 330 eV (the middle of its fade, and below the program's default for many elements), with our DFT code's larger frozen core for Ta, and Gaussian smearing of 0.25 eV. PBEsol relaxed the structures, at its own lattice. The values in r²SCAN and RPBE are single points on those, scaled to each one's own volume. Each supercell's energy follows our DFT code's search for lower electronic states, magnetic ones included. The reference is a perfect supercell of 216 atoms with the same length along the line. Forces are under 0.02 eV/Å, with the atoms over 11 Å across the line from the defect held, on a 1×1×2 k-mesh that is shifted by a quarter step. Half-shifted meshes of 2×2×7 and 3×3×7 in the two cells, run from the same moments with no new search, change PBEsol's binding by +0.01 eV, which is added to each method's value. They also decide between places within 0.08 eV.", "search": "At the core the learned potential PET-MAD made 33 relaxations, from unlike sites and from random leaps. DFT relaxed 5 structures: the lowest of those and some sites picked for their strain or bonding. The perfect crystal was searched likewise, with 1 in DFT.", "known_errors": "This kind of calculation narrowly missed its check against measurements. r²SCAN gave 9 of 13 bindings within a factor of 1.5 (median error 18%), while H in Al, N in Fe, O in Ta and Ag in Al were 36 to 70% too weak. Differences between like cases had 13 of 16 signs right, but a median error of 53%, where 50% was allowed. That covers only the hosts Al, Fe, Ni, Cu, Ag, Ta and W. In a test with embedded-atom potentials, this cell bound a vacancy 14% more strongly in W and 15% more strongly in Fe than a cell over twice as wide. In 5 DFT repeats, a line at least half as long again changed the binding by 0.015 eV (3%) on average. In 11 random cases, a search twice as wide and from another seed changed none by over 0.03 eV (3%). On nine bindings in Al, Cu, Mo and W, eight of them in smaller cells, r²SCAN in VASP differed by 0.012 eV (2%) on average, and by at most 0.035 eV (9%). On 27 in Al, Nb and Ta it differed by 0.029 eV (4%) on average, and most for Fe, whose moments differed too: by 0.12 eV (14%) in Ta, and by 0.23 eV in Nb, where our DFT code found no binding. In 58 tests of r²SCAN, PBEsol and RPBE on small cells, these settings gave forces within 0.5% of those at 600 eV with the default cores.", "binding_energy_eV": {"PBEsol": 0.32, "r²SCAN": 0.4, "RPBE": 0.36}, "agreement": "All find attraction. They span 0.08 eV, or 22% of their mean size.", "by_place": {"about": "PBEsol's binding at each unlike place that it relaxed, on the relaxations' mesh, plus the finer meshes' change of the best place's binding. So the other rows can be 0.1 eV off.", "columns": ["x from the core's middle (Å)", "y", "the clean site's volume (% over the crystal's)", "nearest atoms", "binding (eV)"], "rows": [[-1.2, -0.8, -4.4, "11 Ta at 2.57–3.15 Å", 0.32], [1.3, -0.8, -4.3, "11 Ta at 2.57–3.14 Å", 0.33], [-3.7, -0.6, -1.4, "11 Ta at 2.59–3.19 Å", 0.11], [-2.6, -12.3, -0.2, "14 Ta at 2.82–3.30 Å", 0.01, "between the dislocations"], [-1.5, 2.0, 9.8, "11 Ta at 2.74–3.29 Å", -0.34]]}, "structures_in_PBEsol": {"about": "Of the main states. Atoms are given in Å from the guest, with z along the line, and at the core y normal to {110}. The crystal's nearest neighbours are 2.84 Å apart. A Löwdin charge depends on its basis, and suits only a comparison of the two places.", "clean_core": {"atoms_unlike_the_crystal's_by_common_neighbour_analysis_in_2.84_ang_of_line": {"other": 4}}, "at_the_core": {"ang_from_the_core's_middle": 1.4, "side": "the extra half-plane's (compressed)", "clean_site's_Voronoi_volume_percent_over_the_crystal's": -4.4, "nearest_atoms": "11 Ta at 2.57–3.15 Å", "ang_off_its_site": 0.16, "host_atoms_that_moved_over_0.3_bonds": 0, "Lowdin_charge_e": 0.39, "moment_added_to_the_cell_muB": 0.0, "atoms": ["Pd 0.00 0.00 0.00", "Ta 2.36 0.21 1.00", "Ta -2.39 0.34 -0.89", "Ta -1.30 -2.18 1.02", "Ta 1.24 -2.26 -0.94", "Ta 0.03 0.11 2.82", "Ta 0.03 0.12 -2.85", "Ta -0.26 2.58 1.30", "Ta 2.39 0.18 -1.80", "Ta -0.22 2.58 -1.50", "Ta -2.39 0.34 1.93", "Ta -1.32 -2.19 -1.84", "Ta 1.26 -2.26 1.92", "Ta 2.86 2.66 -0.29", "Ta -3.18 2.76 0.28"]}, "in_the_perfect_crystal": {"nearest_atoms": "14 Ta at 2.84–3.29 Å", "ang_off_its_site": 0.0, "host_atoms_that_moved_over_0.3_bonds": 0, "Lowdin_charge_e": 0.38, "moment_added_to_the_cell_muB": 0.0, "atoms": ["Pd 0.00 0.00 0.00", "Ta 0.00 0.00 2.84", "Ta -1.34 2.32 0.95", "Ta -2.68 0.00 -0.95", "Ta 1.34 -2.32 -0.95", "Ta 0.00 0.00 -2.85", "Ta 2.68 0.00 0.95", "Ta -1.34 -2.32 0.95", "Ta 1.35 2.32 -0.96", "Ta 1.34 2.32 1.90", "Ta -1.34 -2.32 -1.90", "Ta 1.34 -2.33 1.90", "Ta -2.69 0.00 1.90", "Ta -1.34 2.33 -1.90", "Ta 2.69 0.00 -1.91"]}}, "run_times": ["PBEsol relaxation of the host alone in the dipole's cell, with a search for lower electronic states, in our DFT code (414 atoms): 94 s on one H200.", "a search of a defect's sites and shapes, with the learned potential PET-MAD, 2 runs (216 to 414 atoms): 62 to 184 s each on 16 vCPUs (AMD EPYC, Intel Xeon).", "PBEsol relaxation of the defect in the dipole's cell, with a search for lower electronic states, in our DFT code, 5 runs (414 atoms): 87 to 90 s each on one H100.", "PBEsol single point of the host alone in the dipole's cell, on a finer mesh, in our DFT code (414 atoms): 33 s on one H200.", "PBEsol single point of the defect in the dipole's cell, on a finer mesh, in our DFT code, 2 runs (414 atoms): 32 to 33 s each on one H100.", "r²SCAN single point of the defect in the dipole's cell, with a search for lower electronic states, in our DFT code (414 atoms): 125 s on one H100.", "r²SCAN single point of the host alone in the dipole's cell, with a search for lower electronic states, in our DFT code (414 atoms): 128 s on one H100.", "RPBE single point of the defect in the dipole's cell, with a search for lower electronic states, in our DFT code (414 atoms): 70 s on one H100.", "RPBE single point of the host alone in the dipole's cell, with a search for lower electronic states, in our DFT code (414 atoms): 69 s on one H200.", "PBEsol relaxation of the host alone in the perfect supercell, with a search for lower electronic states, in our DFT code (216 atoms): 680 s on 16 vCPUs (AMD EPYC).", "PBEsol relaxation of the defect in the perfect supercell, with a search for lower electronic states, in our DFT code (216 atoms): 29 s on one H100.", "PBEsol single point of the host alone in the perfect supercell, on a finer mesh, in our DFT code (216 atoms): 20 s on one H200.", "PBEsol single point of the defect in the perfect supercell, on a finer mesh, in our DFT code (216 atoms): 21 s on one H100.", "r²SCAN single point of the defect in the perfect supercell, with a search for lower electronic states, in our DFT code (216 atoms): 42 s on one H100.", "r²SCAN single point of the host alone in the perfect supercell, with a search for lower electronic states, in our DFT code (216 atoms): 1,587 s on 16 vCPUs (AMD EPYC).", "RPBE single point of the defect in the perfect supercell, with a search for lower electronic states, in our DFT code (216 atoms): 26 s on one H100.", "RPBE single point of the host alone in the perfect supercell, with a search for lower electronic states, in our DFT code (216 atoms): 688 s on 16 vCPUs (AMD EPYC)."]}